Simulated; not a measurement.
{"series": "The 180° wall on (010), with the tetragonal pattern reversed and the polar layers in register, which is locally Pbca, moving so that the threefold oxygens pass through the cations' plane, into the next tetrahedron along c, in Hf₀.₅Zr₀.₅O₂ (ordered, in planes that alternate along c), with N in place of O, with a charge of −1, at (0.25, 0.75, 0.25) of the non-polar parent's cell", "what_changes": "the biaxial strain", "about": "These values are gathered from the members' own records, and the series may have further members that aren't given here. A pair of members is compared in the methods that have both. The methods disagree on it if two put it in opposite orders, each by more than any stated margin, and it's otherwise too close to tell if one is within that margin. Signs are counted likewise. A percentage is null where the mean size is within the margin. Agreement between methods doesn't show that they're right.", "quantities": [{"quantity": "the defect's binding energy to the wall, in eV", "methods_and_checks": ["Plane-wave PAW DFT at 0 K in the DFT code. The structures are r²SCAN+rVV10's, and the other methods are single points on those, scaled to their own lattices. No measured binding energy was found. In cells of 1.5 to 2.25 times the area, those of 54 cases in wurtzites changed on average by 7% of their mean size (one more took another form), three in PbTiO₃ by 27% and nine in HfO₂ by 23%."], "members": [{"member": "0%", "r²SCAN": 0.05, "PBEsol": 0.045, "LDA": 0.042, "HSE06": 0.054}, {"member": "+1%", "r²SCAN": 0.063, "PBEsol": 0.056, "LDA": 0.051, "HSE06": 0.066}]}, {"quantity": "the barrier of the step through the defect, as the mean of its two directions, less the clean wall's, in eV", "methods_and_checks": ["Plane-wave PAW DFT at 0 K in the DFT code. The structures are r²SCAN+rVV10's, and the other methods are single points on those, scaled to their own lattices. These barriers are for a periodic cell, and none has been checked against a measurement. In AlN eight defects' effects on one changed by 100% of their mean size, on average, in a cell of twice the area."], "members": [{"member": "0%", "note": "Switching carries the defect along, and a wall that leaves it behind wasn't calculated.", "r²SCAN+rVV10": 0.022, "r²SCAN": 0.034, "PBEsol": 0.024, "LDA": 0.01, "HSE06": 0.034}, {"member": "+1%", "note": "Switching carries the defect along, and a wall that leaves it behind wasn't calculated.", "r²SCAN+rVV10": 0.022, "r²SCAN": 0.034, "PBEsol": 0.025, "LDA": 0.012, "HSE06": 0.035}], "agreement": {"margin": 0.02, "all methods": {"on_each_member's_sign": {"agree": 0, "disagree": 0, "too_close_to_tell": 2}, "on_each_pair's_order": {"agree": 0, "disagree": 0, "too_close_to_tell": 1}}, "r²SCAN against r²SCAN+rVV10": {"on_each_member's_sign": {"agree": 2, "disagree": 0}, "on_each_pair's_order": {"agree": 0, "disagree": 0, "too_close_to_tell": 1}, "mean_difference": 0.012, "mean_absolute_difference_as_percent_of_the_mean_size": 54.5, "mean_absolute_difference_in_changes_between_members_as_percent_of_their_mean_size": null}, "PBEsol against r²SCAN+rVV10": {"on_each_member's_sign": {"agree": 2, "disagree": 0}, "on_each_pair's_order": {"agree": 0, "disagree": 0, "too_close_to_tell": 1}, "mean_difference": 0.0025, "mean_absolute_difference_as_percent_of_the_mean_size": 11.4, "mean_absolute_difference_in_changes_between_members_as_percent_of_their_mean_size": null}, "LDA against r²SCAN+rVV10": {"on_each_member's_sign": {"agree": 0, "disagree": 0, "too_close_to_tell": 2}, "on_each_pair's_order": {"agree": 0, "disagree": 0, "too_close_to_tell": 1}, "mean_difference": -0.011, "mean_absolute_difference_as_percent_of_the_mean_size": 50.0, "mean_absolute_difference_in_changes_between_members_as_percent_of_their_mean_size": null}, "HSE06 against r²SCAN+rVV10": {"on_each_member's_sign": {"agree": 2, "disagree": 0}, "on_each_pair's_order": {"agree": 0, "disagree": 0, "too_close_to_tell": 1}, "mean_difference": 0.0125, "mean_absolute_difference_as_percent_of_the_mean_size": 56.8, "mean_absolute_difference_in_changes_between_members_as_percent_of_their_mean_size": null}}}, {"quantity": "the highest climb to pass the defect, in the harder direction, less the clean wall's barrier, in eV", "methods_and_checks": ["Plane-wave PAW DFT at 0 K in the DFT code. The structures are r²SCAN+rVV10's, and the other methods are single points on those, scaled to their own lattices. These barriers are for a periodic cell, and none has been checked against a measurement. In AlN eight defects' effects on one changed by 100% of their mean size, on average, in a cell of twice the area."], "members": [{"member": "0%", "note": "Switching carries the defect along, and a wall that leaves it behind wasn't calculated.", "r²SCAN+rVV10": 0.076, "r²SCAN": 0.085, "PBEsol": 0.076, "LDA": 0.071, "HSE06": 0.092}, {"member": "+1%", "note": "Switching carries the defect along, and a wall that leaves it behind wasn't calculated.", "r²SCAN+rVV10": 0.088, "r²SCAN": 0.099, "PBEsol": 0.087, "LDA": 0.08, "HSE06": 0.106}], "agreement": {"margin": 0.02, "all methods": {"on_each_member's_sign": {"agree": 2, "disagree": 0}, "on_each_pair's_order": {"agree": 0, "disagree": 0, "too_close_to_tell": 1}}, "r²SCAN against r²SCAN+rVV10": {"on_each_member's_sign": {"agree": 2, "disagree": 0}, "on_each_pair's_order": {"agree": 0, "disagree": 0, "too_close_to_tell": 1}, "mean_difference": 0.01, "mean_absolute_difference_as_percent_of_the_mean_size": 12.2, "mean_absolute_difference_in_changes_between_members_as_percent_of_their_mean_size": null}, "PBEsol against r²SCAN+rVV10": {"on_each_member's_sign": {"agree": 2, "disagree": 0}, "on_each_pair's_order": {"agree": 0, "disagree": 0, "too_close_to_tell": 1}, "mean_difference": -0.0005, "mean_absolute_difference_as_percent_of_the_mean_size": 0.6, "mean_absolute_difference_in_changes_between_members_as_percent_of_their_mean_size": null}, "LDA against r²SCAN+rVV10": {"on_each_member's_sign": {"agree": 2, "disagree": 0}, "on_each_pair's_order": {"agree": 0, "disagree": 0, "too_close_to_tell": 1}, "mean_difference": -0.0065, "mean_absolute_difference_as_percent_of_the_mean_size": 7.9, "mean_absolute_difference_in_changes_between_members_as_percent_of_their_mean_size": null}, "HSE06 against r²SCAN+rVV10": {"on_each_member's_sign": {"agree": 2, "disagree": 0}, "on_each_pair's_order": {"agree": 0, "disagree": 0, "too_close_to_tell": 1}, "mean_difference": 0.017, "mean_absolute_difference_as_percent_of_the_mean_size": 20.7, "mean_absolute_difference_in_changes_between_members_as_percent_of_their_mean_size": null}}}]}